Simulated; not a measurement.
{"property": "ideal shear strength", "host": "CdTe", "host_structure": "zinc-blende", "load": "shear on (1 1 1) along [-1 -1 2]", "series": ["Ideal strengths of zinc-blende CdTe", "The ideal strength of zinc-blende crystals in shear on (1 1 1) along [-1 -1 2]"], "definition": "The crystal's (1 1 1) planes, whose normal is z, are sheared evenly towards [-1 -1 2], which is x, with its atoms and the other five stresses relaxed. The ideal strength is the first peak of the true stress against the engineering strain, along a path that keeps the cell's periodicity and the symmetry that the load leaves. It is an upper bound for a crystal with no defects, and real ones usually fail far below it.", "method": "r²SCAN, PBEsol and RPBE each relaxed the crystal and followed its own path, in VASP 6.6.1 (a patched build), in a cell of 2 atoms with 3,456 k-points and Gaussian smearing of 0.1 eV. All values are from plane waves to 600 eV and the PAW datasets Cd_GW and Te (but Te_GW in HSE06). Stresses were corrected for the basis's Pulay stress. An optimiser of ours relaxed whatever the load's symmetry leaves free, until what was left should change the stress by about 1% or 0.02 GPa, though a point, even the peak, can be some 6% high where the crystal is about to give way. The highest point was then nudged, within that symmetry, and relaxed again more tightly. A fall of under 2% or 0.03 GPa isn't counted as a peak. The peak is the highest calculated point, so its strain can be off by half a step, and its stress can be about 2% low. HSE06 is a single point at r²SCAN's peak, on 108 k-points. Its stress is the slope of its energy along that path, with r²SCAN's change to the finer mesh added, so it only estimates its own peak. The runs had no spin, and at the highest stress a start from parallel moments found no lower state. r²SCAN's path was tested near its highest stress, and further back if it was unstable there. The test took the phonons by finite displacements (Phonopy), at the 16 wavevectors of a supercell of 32 atoms with 32 k-points, and long waves in every direction from the elastic constants under that stress. It misses instabilities at other wavevectors, and any that has healed by that strain. Wavevectors are in the conventional cell's reciprocal vectors. Gaps are those on the k-mesh. There is no spin–orbit coupling, zero-point motion or temperature.", "known_errors": "On the cases calculated so far, the main method missed its check against published measurements, most of them taken from abstracts or at second hand: a crystal's lowest limit in shear differed from the stress at an indenter's first pop-in by 38% (1.9 GPa) at the median of 22 crystals, and was the higher in 12, and the order was right in 83% of the pairs whose measurements differ by over 30%. In a sample of cases, a finer k-mesh with less smearing moved most peaks by under 1%, but several metals' by up to 7%. Where a curve pauses, the mesh can also decide whether that pause counts as the first peak, and so change the value severalfold. Single points in a second code, our DFT code, on the same structures gave most peak stresses within 2%, and all over 1 GPa within 6%. Where PBEsol's peak was estimated in the same way as HSE06's, as a test, it missed that functional's own by 1% at the median, but by over 10% in a few cases.", "peak_stress_GPa": {"r2SCAN": 4.45, "PBEsol": 4.25, "RPBE": 3.44, "HSE06": 4.53}, "agreement": "The methods span 1.09 GPa, or 26% of their mean size.", "strain_at_the_peak_percent": {"r2SCAN": 38.5, "PBEsol": 38.5, "RPBE": 33.1}, "how_the_path_ends": {"r2SCAN, PBEsol and RPBE": "The stress passes through a smooth peak."}, "earlier_instability": "In r²SCAN the path becomes unstable at about 26.2% strain and 3.51 GPa, which is 79% of its highest stress, by a long elastic wave that runs along about (-0.4, 0, 0.9) in x, y and z and moves the atoms along (0, -1, 0). Beyond that the crystal would leave this path. It may fail there, or turn into a less symmetric form that carries more, which wasn't followed.", "peak_stress_over_modulus_under_this_load_r2SCAN": 0.423, "unstrained_crystal": {"space_group": "F-43m (216)", "conventional_cell_to_which_the_indices_refer": {"r2SCAN": {"a_ang": 6.554}, "PBEsol": {"a_ang": 6.489}, "RPBE": {"a_ang": 6.717}}, "modulus_under_this_load_from_the_elastic_constants_r2SCAN_GPa": 10.5, "the_same_from_a_parabola_through_the_path's_first_three_points_r2SCAN_GPa": 10.4, "structure_r2SCAN": {"cell_ang": [[1.338, -2.317, 3.784], [1.338, 2.317, 3.784], [-2.675, 0.0, 3.784]], "atoms_ang": ["Cd 0.000 0.000 0.000", "Te 0.000 0.000 2.838"]}}, "path_r2SCAN": {"columns": ["strain_percent", "stress_GPa", "energy_meV_per_atom", "volume_change_percent", "strain_along_z_percent", "the_Cd–Te_bond_that_stretches_most_ang", "gap_eV"], "rows": ["0.0 | 0.0 | 0.0 | 0.0 | 0.0 | 2.838 | 1.16", "1.4 | 0.15 | 0.2 | 0.0 | 0.0 | 2.838 | 1.14", "3.5 | 0.39 | 1.5 | 0.0 | 0.0 | 2.84 | 1.1", "7.0 | 0.82 | 6.1 | -0.2 | 0.0 | 2.842 | 1.02", "10.5 | 1.29 | 14.1 | -0.3 | 0.1 | 2.848 | 0.94", "14.0 | 1.79 | 25.8 | -0.6 | 0.3 | 2.856 | 0.85", "17.5 | 2.3 | 41.5 | -0.9 | 0.5 | 2.869 | 0.76", "21.0 | 2.8 | 61.1 | -1.2 | 0.8 | 2.887 | 0.69", "24.5 | 3.29 | 84.8 | -1.6 | 1.2 | 2.908 | 0.65", "28.0 | 3.73 | 112.3 | -2.0 | 1.7 | 2.935 | 0.54", "31.5 | 4.09 | 143.3 | -2.5 | 2.2 | 2.971 | 0.33", "35.0 | 4.35 | 176.4 | -2.8 | 2.8 | 3.02 | 0.15", "38.5 | 4.45 | 210.9 | -3.0 | 3.4 | 3.084 | 0.0", "40.2 | 4.41 | 228.1 | -2.9 | 3.8 | 3.123 | 0.0", "42.0 | 4.27 | 243.9 | -2.4 | 4.3 | 3.186 | 0.0"]}, "tests_of_stability_r2SCAN": {"columns": ["strain_percent", "lowest_phonon", "stiffness_of_the_softest_long_wave_GPa"], "rows": ["21.0 | 0.75 THz at q = (0.5, 0.5, 0) | 1.6", "24.5 | 0.68 THz at q = (0.5, 0.5, 0) | 0.5", "28.0 | 0.59 THz at q = (0.5, 0.5, 0) | -0.5", "31.5 | 0.46 THz at q = (0.5, 0.5, 0) | -1.6", "35.0 | 0.26 THz at q = (0.5, 0.5, 0) | -2.7"]}, "path_PBEsol_strain_percent_and_stress_GPa": "0.0 0.0; 1.4 0.15; 3.5 0.39; 7.0 0.82; 10.5 1.28; 14.0 1.77; 17.5 2.27; 21.0 2.76; 24.5 3.24; 28.0 3.65; 31.5 3.97; 35.0 4.2; 38.5 4.25; 42.0 4.18; 45.5 3.89", "path_RPBE_strain_percent_and_stress_GPa": "0.0 0.0; 1.4 0.14; 3.5 0.36; 7.0 0.76; 10.5 1.17; 14.0 1.61; 17.5 2.04; 21.0 2.47; 24.5 2.86; 28.0 3.18; 31.5 3.4; 33.1 3.44; 35.0 3.39", "at_the_highest_stress_r2SCAN": {"space_group": "Cm (8)", "stresses_xx_yy_zz_yz_xz_xy_GPa_tension_positive": [0.0, -0.01, 0.0, 0.0, 4.45, 0.0], "bonds_in_the_cell_with_their_lengths_unstrained_and_here_ang": ["1 Cd–Te: 2.84 to 3.08", "2 Cd–Te: 2.84 to 2.87", "1 Cd–Te: 2.84 to 2.79"], "structure": {"cell_ang": [[2.758, -2.236, 3.913], [2.758, 2.236, 3.913], [-1.145, 0.0, 3.913]], "atoms_ang": ["Cd -0.150 0.000 0.092", "Te 1.242 0.000 2.843"]}}, "gaps_there_on_HSE06's_mesh_eV": {"HSE06": 0.85, "r2SCAN": 0.63}, "run_times": ["r²SCAN relaxation of the crystal, in VASP (2 atoms): 207 s on 16 vCPUs (AMD EPYC).", "r²SCAN relaxations along the path, in VASP, 3 runs (2 atoms): 1,302 to 1,433 s each on 16 vCPUs (AMD EPYC).", "r²SCAN single point at the peak, and a trial of moments, in VASP (2 atoms): 655 s on 16 vCPUs (AMD EPYC).", "HSE06 single point at the peak, in VASP (2 atoms): 426 s on 32 vCPUs (AMD EPYC).", "r²SCAN single point at the peak, in VASP (2 atoms): 28 s on 16 vCPUs (Intel Xeon).", "r²SCAN phonons and stiffness of the unstrained crystal, in VASP (32 atoms): 2,375 s on 32 vCPUs (AMD EPYC).", "r²SCAN phonons and stiffness of the strained crystal, in VASP, 5 runs (32 atoms): 5,330 to 7,236 s each on 32 vCPUs (AMD EPYC).", "PBEsol relaxation of the crystal, in VASP (2 atoms): 34 s on 16 vCPUs (AMD EPYC).", "PBEsol relaxations along the path, in VASP (2 atoms): 985 s on 16 vCPUs (AMD EPYC).", "RPBE relaxation of the crystal, in VASP (2 atoms): 53 s on 16 vCPUs (AMD EPYC).", "RPBE relaxations along the path, in VASP, 2 runs (2 atoms): 355 to 1,839 s each on 16 vCPUs (AMD EPYC)."]}